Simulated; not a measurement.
{"material": "C2/m Nb₆C₅(021) on Pnnm FeP₂(010)", "family": "metals on semiconductors and insulators", "design": {"substrate": "FeP2", "film": "Nb6C5", "fit": 1}, "method": "One abrupt interface between two stoichiometric slabs in vacuum, at 0 K, with the film strained to the substrate. Indices are on the axes of each space group's standard setting. Each crystal was relaxed beforehand in r²SCAN+rVV10 in VASP. The learned potential PET-MAD ranked its faces and endings, and with D3 chose the arrangement, and but for magnetic metals and some other magnets set the film's thinning and inner displacements and each slab's far face, which DFT holds as they are. r²SCAN+rVV10 in our DFT code (PAW, 480 eV, dipole correction) relaxed up to 6 Å on each side of the interface, and the same atoms of each slab alone, for up to three pairs of endings. The values are those of the pair with the highest work of separation less the cost of its two cuts, which is the potential's less what the bare slabs gain in DFT. Band edges are those of the unstrained bulk crystals in HSE06, plus any spin–orbit shift from r²SCAN in VASP, lined up by the atoms' potentials in each slab's middle, and followed to the interface along any field there.", "check_against_measurements": {"summary": "The barriers were compared with published measurements on 249 pairs, whatever face was measured and with a pair's two barriers related by its measured gap, and were 0.45 eV off for electrons and 0.53 for holes (root mean square), with the largest misses on wide gaps. Their differences between two substrates under one metal beat predicting none, though for electrons only narrowly without the gaps of over 5 eV, but those between two metals on one substrate didn't: they were 0.44 eV off against 0.38, though 70% of those measured at 0.2 eV or more had the right sign. The works were compared with those of 62 pairs, mostly from liquid drops on ceramics or glass and then raised by 28% (the median by which the solid metals' calculated surface energies exceed their liquids' measured surface tensions), and were 0.76 J/m² too high on average, most of all on nitrides, SiC and diamond, and their differences were worse than predicting none (1.04 against 0.54 J/m²). The dipole is unchecked. Where two metals' barriers were calculated to differ by 0.65 eV or more, the measured difference was typically a third of that, so a ranking of metals is the calculation's, and may not hold in real contacts. The 25 electron barriers that were calculated at 0.6 eV or less, with 1.5 eV or more for holes, were 0.5 eV too low on average. About a fifth of the library was added after this comparison: most of its magnets, ordered alloys and semimetals, every crystal of over 24 atoms, and those with Pr, Nd or a noble gas. Eleven electron barriers with those metals, seven of them Cr's, were then 0.77 eV off, or 0.43 without Cr on BN, which was 2.2 eV too low. Three more were stopped unfinished.", "properties": {"electron barrier": {"bar": "missed, with an error in a change of substrate of 0.63 eV, against a bar of 0.40 and 1.31 for predicting no change", "least_change_taken_as_resolved": "0.65 eV"}, "hole barrier": {"bar": "missed, with an error in a change of substrate of 0.80 eV, against a bar of 0.40 and 1.71 for predicting no change", "least_change_taken_as_resolved": "0.8 eV"}}, "failed": {"a barrier's change between two metals on one substrate": "an error of 0.44 eV, against a bar of 0.40 and 0.38 for predicting no change", "work of separation": "an error in a change of 1.04 J/m², against a bar of 0.45 and 0.54 for predicting no change"}}, "known_limit": "Against measurements of liquid metals on crystals with a gap, this method's works of separation did worse than predicting no change. They are those of ideal, clean faces, and can be many times the measured ones, above all on diamond, SiC and nitrides.", "warnings": ["Nothing tests how far the two crystals would react in time, or whether this interface could be grown. Other faces, endings or oxygen contents can give very different values."], "caution": "Some of these results are doubtful; see the notes after them.", "substrate": {"formula": "FeP2", "space_group": "Pnnm", "lattice_lengths_A": [4.918, 5.621, 2.711], "face": "(010)", "cells_in_the_ending": 1, "outer_planes_before_relaxing": "P, Fe at 0.7 Å, P at 1.5 Å, P at 2.8 Å", "on_the_relaxed_bare_face": "each element's outermost atom lies at a depth of 0.0 Å for P and 0.9 Å for Fe", "hse06_gap_eV": 1.61, "r2scan_rvv10_gap_without_spin_orbit_coupling_eV": 0.68, "spin_orbit_coupling_included": false, "bare_ionisation_energy_eV": 6.5, "bare_electron_affinity_eV": 4.88}, "film": {"formula": "Nb6C5", "space_group": "C2/m", "lattice_lengths_A": [5.478, 9.474, 5.469], "face": "(021)", "cells_in_the_ending": 1, "outer_planes_before_relaxing": "NbC, NbC at 0.7 Å, Nb at 1.0 Å, C at 1.4 Å", "on_the_relaxed_bare_face": "each element's outermost atom lies at a depth of 0.0 Å for Nb and 0.1 Å for C", "note": "The lattice lengths are the unstrained crystal's, and the bare levels the strained film's.", "bare_work_function_eV": 3.48}, "fit": "2 cells of Nb₆C₅(021) on 6 of FeP₂(010), with [100] along [101], in 80.0 Å² and 232 atoms; the film is strained by +3.6% and +0.7% in the plane and −0.9% along its normal", "values": {"electron_barrier_eV": 0.32, "hole_barrier_eV": 1.29, "work_of_separation_J_per_m2": 2.32, "shortest_distance_across_A": 1.77, "interface_dipole_eV": -1.73}, "standard_errors": {"electron_barrier_eV": 0.2, "hole_barrier_eV": 0.2, "interface_dipole_eV": 0.2}, "definitions": {"electron_barrier_eV": "The substrate's conduction edge less the Fermi level.", "hole_barrier_eV": "The Fermi level less the substrate's valence edge.", "work_of_separation_J_per_m2": "The energy to part the interface into two relaxed slabs, with the film still strained.", "shortest_distance_across_A": "The shortest distance between an atom of the substrate and one of the film.", "interface_dipole_eV": "How far joining raises the film's levels against the substrate's, from where a common vacuum level puts them.", "standard_errors": "Rough allowances for tied endings, a field in a slab, charge in r²SCAN's bands or a semimetal's gap on the k-mesh. They aren't statistical, and leave out the method's own error."}, "search": ["the learned potential PET-MAD, with D3's dispersion, relaxed 48 placings of 3 pairs of endings, and has a work of separation of 2.68 J/m² for this one", "FeP₂ ends, before relaxing and in one cell of its face, in P, Fe at 0.7 Å, P at 1.5 Å, P at 2.8 Å", "Nb₆C₅ ends, before relaxing and in one cell of its face, in NbC, NbC at 0.7 Å, Nb at 1.0 Å, C at 1.4 Å"], "other_endings": ["in the same DFT with Nb₆C₅ ending in NbC, Nb at 0.5 Å, C at 0.8 Å, NbC at 1.3 Å, which ranks 0.22 J/m² behind: electron barrier 0.33 eV, hole barrier 1.28 eV, dipole −1.79 eV and work of separation 2.33 J/m², with a bare work function of 3.43 eV for Nb₆C₅ and C–P nearest across (its joined cell's furthest atom, of P, moved 0.55 Å; less sure, for charge in r²SCAN's own bands and states deep in a bare slab's gap)", "in the same DFT with Nb₆C₅ ending in NbC, NbC at 1.0 Å, NbC at 1.6 Å, Nb at 2.0 Å, which ranks 0.40 J/m² behind: electron barrier 0.34 eV, hole barrier 1.28 eV, dipole −1.27 eV and work of separation 2.17 J/m², with a bare work function of 3.95 eV for Nb₆C₅ and C–P nearest across (its joined cell's furthest atom, of C, moved 0.35 Å; less sure, for charge in r²SCAN's own bands and states deep in a bare slab's gap)"], "bonding": "shortest distance across 1.77 Å (C–P, the film's atom first); contacts within 1.17 times their covalent radii and 0.7 Å of both atoms' shortest: C–P 1.3 per nm² at 1.77 Å, Nb–P 11.3 per nm² at 2.31–3.16 Å, Nb–Fe 3.8 per nm² at 2.65–3.04 Å", "structure": {"cell_A": [[2.711, 4.918, 0.0], [-13.554, 4.918, 0.0], [0.0, 0.0, 50.4]], "symbols": "P Fe P P Fe P P Fe P P Fe P P Fe P P Fe P P Fe P P Fe P P Fe P P Fe P P Fe P P Fe P P Fe P P Fe P P Fe P P Fe P P Fe P P Fe P P Fe P P Fe P P Fe P P Fe P P Fe P P Fe P P Fe P P Fe P P Fe P P Fe P P Fe P P Fe P P Fe P P Fe P P Fe P P Fe P P Fe P P Fe P P Fe P P Fe P P Fe P P Fe P P Fe P P Fe P P Fe P P Fe P P Fe P P Fe P P Fe P P Fe P Nb C Nb C Nb C Nb C Nb C Nb Nb C Nb C Nb C Nb C Nb C Nb Nb C Nb C Nb C Nb C Nb C Nb Nb C Nb C Nb C Nb C Nb C Nb Nb C Nb C Nb C Nb C Nb C Nb Nb C Nb C Nb C Nb C Nb C Nb Nb C Nb C Nb C Nb C Nb C Nb Nb C Nb C Nb C Nb C Nb C Nb", "substrate_atoms": 144, "positions_from_the_learned_potential_A": [[-10.84, 9.02, 7.48], [-9.49, 7.46, 8.32], [-10.84, 5.82, 8.93], [-9.49, 8.23, 10.3], [-10.84, 4.92, 11.01], [-9.49, 6.52, 11.74], [-10.84, 9.0, 13.07], [-9.49, 7.38, 13.8], [-10.84, 5.76, 14.54], [-9.49, 8.22, 15.88], [-10.84, 4.92, 16.61], [-9.49, 6.54, 17.35], [-10.84, 9.0, 18.69], [-9.49, 7.38, 19.42], [-10.84, 5.76, 20.16], [-9.49, 8.22, 21.5], [-10.84, 4.92, 22.24], [-9.49, 6.54, 22.97], [-10.8, 8.97, 24.27], [-9.48, 7.34, 25.09], [-10.81, 5.73, 25.75], [-9.47, 8.18, 27.27], [-10.86, 4.95, 27.84], [-9.56, 6.47, 28.87], [-10.84, 4.11, 7.48], [-6.78, 7.46, 8.32], [-8.13, 5.82, 8.93], [-6.78, 8.23, 10.3], [-8.13, 4.92, 11.01], [-6.78, 6.52, 11.74], [-10.84, 4.08, 13.07], [-6.78, 7.38, 13.8], [-8.13, 5.76, 14.54], [-6.78, 8.22, 15.88], [-8.13, 4.92, 16.61], [-6.78, 6.54, 17.35], [-10.84, 4.08, 18.69], [-6.78, 7.38, 19.42], [-8.13, 5.76, 20.16], [-6.78, 8.22, 21.5], [-8.13, 4.92, 22.24], [-6.78, 6.54, 22.97], [-10.85, 4.05, 24.31], [-6.79, 7.37, 25.07], [-8.15, 5.74, 25.84], [-6.83, 8.23, 27.15], [-8.15, 4.87, 28.0], [-6.82, 6.55, 28.58], [-8.13, 4.11, 7.48], [-6.78, 2.54, 8.32], [-5.42, 5.82, 8.93], [-6.78, 3.31, 10.3], [-5.42, 4.92, 11.01], [-4.07, 6.52, 11.74], [-8.13, 4.08, 13.07], [-4.07, 7.38, 13.8], [-5.42, 5.76, 14.54], [-6.78, 3.3, 15.88], [-5.42, 4.92, 16.61], [-4.07, 6.54, 17.35], [-8.13, 4.08, 18.69], [-4.07, 7.38, 19.42], [-5.42, 5.76, 20.16], [-6.78, 3.3, 21.5], [-5.42, 4.92, 22.24], [-4.07, 6.54, 22.97], [-8.15, 4.08, 24.34], [-6.78, 2.48, 25.03], [-5.44, 5.77, 25.76], [-6.79, 3.4, 27.06], [-5.39, 4.99, 27.85], [-3.99, 6.57, 28.39], [-5.42, 4.11, 7.48], [-4.07, 2.54, 8.32], [-2.71, 5.82, 8.93], [-4.07, 3.31, 10.3], [-2.71, 4.92, 11.01], [-4.07, 1.61, 11.74], [-5.42, 4.08, 13.07], [-4.07, 2.46, 13.8], [-2.71, 5.76, 14.54], [-4.07, 3.3, 15.88], [-2.71, 4.92, 16.61], [-4.07, 1.62, 17.35], [-5.42, 4.08, 18.69], [-4.07, 2.46, 19.42], [-2.71, 5.76, 20.16], [-4.07, 3.3, 21.5], [-2.71, 4.92, 22.24], [-4.07, 1.62, 22.97], [-5.43, 4.08, 24.29], [-4.07, 2.48, 25.01], [-2.71, 5.76, 25.7], [-4.05, 3.4, 27.03], [-2.68, 4.97, 27.69], [-4.12, 1.68, 28.35], [0.0, 4.11, 7.48], [1.35, 2.54, 8.32], [0.0, 0.9, 8.93], [1.36, 3.31, 10.3], [0.0, 0.01, 11.01], [-12.2, 6.52, 11.74], [-0.0, 4.08, 13.07], [1.36, 2.46, 13.8], [-0.0, 0.84, 14.54], [1.36, 3.3, 15.88], [0.0, 0.0, 16.61], [-12.2, 6.54, 17.35], [-0.0, 4.08, 18.69], [1.36, 2.46, 19.42], [-0.0, 0.84, 20.16], [1.36, 3.3, 21.5], [0.0, 0.0, 22.24], [-12.2, 6.54, 22.97], [-0.02, 4.07, 24.27], [1.37, 2.48, 24.97], [0.03, 0.84, 25.68], [1.37, 3.51, 26.88], [0.03, 0.06, 27.69], [-12.13, 6.65, 27.98], [-2.71, 4.11, 7.48], [-1.36, 2.54, 8.32], [0.0, 5.82, 8.93], [-1.36, 3.31, 10.3], [0.0, 4.92, 11.01], [-1.35, 1.61, 11.74], [-2.71, 4.08, 13.07], [-1.36, 2.46, 13.8], [-0.0, 5.76, 14.54], [-1.36, 3.3, 15.88], [0.0, 4.92, 16.61], [-1.36, 1.62, 17.35], [-2.71, 4.08, 18.69], [-1.36, 2.46, 19.42], [-0.0, 5.76, 20.16], [-1.36, 3.3, 21.5], [0.0, 4.92, 22.24], [-1.36, 1.62, 22.97], [-2.71, 4.06, 24.28], [-1.35, 2.44, 25.05], [-0.02, 5.77, 25.72], [-1.35, 3.32, 27.16], [-0.01, 4.98, 27.73], [-1.33, 1.54, 28.53], [1.24, 4.84, 42.92], [-13.01, 4.74, 42.71], [-10.88, 4.55, 42.33], [-1.69, 1.84, 42.31], [0.57, 1.78, 41.83], [-10.75, 6.5, 41.72], [-8.49, 6.23, 41.31], [0.62, 3.83, 41.16], [-10.68, 8.43, 40.86], [-8.43, 8.46, 40.53], [-2.18, 0.93, 40.24], [-10.98, 5.66, 39.55], [-8.8, 5.5, 39.38], [0.25, 3.02, 39.05], [-11.03, 7.72, 38.8], [-8.77, 7.66, 38.59], [0.29, 4.99, 38.22], [2.58, 4.79, 37.86], [-11.43, 4.74, 37.64], [-9.16, 4.49, 37.42], [-0.11, 2.04, 37.07], [-11.51, 6.81, 36.85], [0.07, 4.14, 36.14], [-11.33, 8.92, 35.92], [-9.06, 8.92, 35.57], [-9.49, 3.76, 35.35], [-0.46, 1.25, 35.13], [-11.72, 5.96, 34.77], [-9.43, 5.74, 34.35], [-0.4, 3.25, 34.21], [-11.66, 7.91, 33.93], [-9.4, 7.88, 33.61], [-7.27, 7.76, 33.41], [-11.94, 5.05, 32.77], [-9.78, 4.89, 32.4], [-0.77, 2.53, 32.16], [-12.04, 7.14, 31.9], [-9.76, 7.12, 31.54], [-7.46, 6.91, 31.32], [1.52, 4.22, 30.97], [-9.77, 9.03, 30.73], [-10.03, 3.94, 30.49], [-1.15, 1.49, 30.28], [-12.58, 6.05, 30.18], [-5.54, 7.3, 42.92], [-6.23, 2.28, 42.71], [-4.1, 2.09, 42.33], [-8.47, 4.3, 42.31], [-6.21, 4.24, 41.83], [-3.97, 4.04, 41.72], [-1.71, 3.77, 41.31], [-6.16, 6.29, 41.16], [-3.9, 5.97, 40.86], [-1.66, 6.0, 40.53], [-8.96, 3.39, 40.24], [-4.2, 3.2, 39.55], [-2.02, 3.04, 39.38], [-6.53, 5.48, 39.05], [-4.25, 5.26, 38.8], [-1.99, 5.2, 38.59], [-6.49, 7.45, 38.22], [-4.2, 7.25, 37.86], [-4.66, 2.28, 37.64], [-2.38, 2.03, 37.42], [-6.89, 4.5, 37.07], [-4.73, 4.36, 36.85], [-6.71, 6.6, 36.14], [-4.55, 6.46, 35.92], [-2.28, 6.46, 35.57], [-2.72, 1.3, 35.35], [-7.25, 3.71, 35.13], [-4.96, 3.52, 34.78], [-2.67, 3.3, 34.43], [-7.18, 5.69, 34.17], [-4.93, 5.45, 33.93], [-2.66, 5.46, 33.62], [-0.48, 5.3, 33.44], [-5.16, 2.66, 32.74], [-3.02, 2.5, 32.5], [-7.52, 4.98, 32.08], [-5.28, 4.65, 31.77], [-2.98, 4.71, 31.7], [-0.73, 4.42, 31.28], [-5.3, 6.57, 30.63], [-2.99, 6.62, 30.84], [-3.33, 1.44, 30.65], [-7.94, 3.88, 30.13], [-5.91, 3.61, 29.95]], "relaxed_positions_A": [[-10.84, 9.02, 7.48], [-9.49, 7.46, 8.32], [-10.84, 5.82, 8.93], [-9.49, 8.23, 10.3], [-10.84, 4.92, 11.01], [-9.49, 6.52, 11.74], [-10.84, 9.0, 13.07], [-9.49, 7.38, 13.8], [-10.84, 5.76, 14.54], [-9.49, 8.22, 15.88], [-10.84, 4.92, 16.61], [-9.49, 6.54, 17.35], [-10.84, 9.0, 18.69], [-9.49, 7.38, 19.42], [-10.84, 5.76, 20.16], [-9.49, 8.22, 21.5], [-10.84, 4.92, 22.24], [-9.49, 6.54, 22.97], [-10.8, 8.98, 24.29], [-9.48, 7.33, 25.1], [-10.83, 5.73, 25.77], [-9.46, 8.17, 27.29], [-10.85, 4.92, 27.83], [-9.56, 6.42, 28.91], [-10.84, 4.11, 7.48], [-6.78, 7.46, 8.32], [-8.13, 5.82, 8.93], [-6.78, 8.23, 10.3], [-8.13, 4.92, 11.01], [-6.78, 6.52, 11.74], [-10.84, 4.08, 13.07], [-6.78, 7.38, 13.8], [-8.13, 5.76, 14.54], [-6.78, 8.22, 15.88], [-8.13, 4.92, 16.61], [-6.78, 6.54, 17.35], [-10.84, 4.08, 18.69], [-6.78, 7.38, 19.42], [-8.13, 5.76, 20.16], [-6.78, 8.22, 21.5], [-8.13, 4.92, 22.24], [-6.78, 6.54, 22.97], [-10.85, 4.05, 24.32], [-6.78, 7.37, 25.08], [-8.14, 5.74, 25.87], [-6.8, 8.21, 27.19], [-8.14, 4.87, 28.01], [-6.78, 6.5, 28.6], [-8.13, 4.11, 7.48], [-6.78, 2.54, 8.32], [-5.42, 5.82, 8.93], [-6.78, 3.31, 10.3], [-5.42, 4.92, 11.01], [-4.07, 6.52, 11.74], [-8.13, 4.08, 13.07], [-4.07, 7.38, 13.8], [-5.42, 5.76, 14.54], [-6.78, 3.3, 15.88], [-5.42, 4.92, 16.61], [-4.07, 6.54, 17.35], [-8.13, 4.08, 18.69], [-4.07, 7.38, 19.42], [-5.42, 5.76, 20.16], [-6.78, 3.3, 21.5], [-5.42, 4.92, 22.24], [-4.07, 6.54, 22.97], [-8.14, 4.08, 24.35], [-6.77, 2.46, 25.05], [-5.43, 5.75, 25.77], [-6.78, 3.35, 27.13], [-5.37, 4.96, 27.84], [-4.05, 6.53, 28.45], [-5.42, 4.11, 7.48], [-4.07, 2.54, 8.32], [-2.71, 5.82, 8.93], [-4.07, 3.31, 10.3], [-2.71, 4.92, 11.01], [-4.07, 1.61, 11.74], [-5.42, 4.08, 13.07], [-4.07, 2.46, 13.8], [-2.71, 5.76, 14.54], [-4.07, 3.3, 15.88], [-2.71, 4.92, 16.61], [-4.07, 1.62, 17.35], [-5.42, 4.08, 18.69], [-4.07, 2.46, 19.42], [-2.71, 5.76, 20.16], [-4.07, 3.3, 21.5], [-2.71, 4.92, 22.24], [-4.07, 1.62, 22.97], [-5.43, 4.08, 24.29], [-4.07, 2.48, 25.02], [-2.7, 5.76, 25.74], [-4.05, 3.36, 27.05], [-2.68, 4.96, 27.74], [-4.08, 1.65, 28.38], [0.0, 4.11, 7.48], [1.35, 2.54, 8.32], [0.0, 0.9, 8.93], [1.36, 3.31, 10.3], [0.0, 0.01, 11.01], [-12.2, 6.52, 11.74], [0.0, 4.08, 13.07], [1.36, 2.46, 13.8], [0.0, 0.84, 14.54], [1.36, 3.3, 15.88], [0.0, 0.0, 16.61], [-12.2, 6.54, 17.35], [0.0, 4.08, 18.69], [1.36, 2.46, 19.42], [0.0, 0.84, 20.16], [1.36, 3.3, 21.5], [0.0, 0.0, 22.24], [-12.2, 6.54, 22.97], [-0.01, 4.07, 24.29], [1.37, 2.5, 24.98], [0.05, 0.85, 25.73], [1.39, 3.46, 26.94], [0.05, 0.06, 27.73], [-12.05, 6.65, 28.13], [-2.71, 4.11, 7.48], [-1.36, 2.54, 8.32], [0.0, 5.82, 8.93], [-1.36, 3.31, 10.3], [0.0, 4.92, 11.01], [-1.35, 1.61, 11.74], [-2.71, 4.08, 13.07], [-1.36, 2.46, 13.8], [0.0, 5.76, 14.54], [-1.36, 3.3, 15.88], [0.0, 4.92, 16.61], [-1.36, 1.62, 17.35], [-2.71, 4.08, 18.69], [-1.36, 2.46, 19.42], [0.0, 5.76, 20.16], [-1.36, 3.3, 21.5], [0.0, 4.92, 22.24], [-1.36, 1.62, 22.97], [-2.7, 4.06, 24.3], [-1.35, 2.43, 25.06], [-0.02, 5.76, 25.75], [-1.33, 3.29, 27.2], [-0.01, 4.94, 27.77], [-1.34, 1.51, 28.59], [1.15, 4.83, 43.01], [-13.09, 4.73, 42.8], [-10.96, 4.55, 42.43], [-1.78, 1.84, 42.4], [0.48, 1.77, 41.92], [-10.83, 6.5, 41.81], [-8.58, 6.23, 41.4], [0.53, 3.83, 41.26], [-10.77, 8.42, 40.95], [-8.52, 8.46, 40.62], [-2.27, 0.92, 40.33], [-11.07, 5.66, 39.64], [-8.88, 5.5, 39.48], [0.17, 3.02, 39.15], [-11.11, 7.72, 38.89], [-8.86, 7.66, 38.68], [0.2, 4.99, 38.31], [2.49, 4.79, 37.95], [-11.52, 4.73, 37.73], [-9.25, 4.49, 37.51], [-0.2, 2.03, 37.16], [-11.59, 6.81, 36.94], [-0.01, 4.14, 36.23], [-11.42, 8.92, 36.01], [-9.15, 8.92, 35.67], [-9.58, 3.76, 35.44], [-0.56, 1.25, 35.24], [-11.8, 5.96, 34.85], [-9.5, 5.74, 34.42], [-0.49, 3.24, 34.31], [-11.74, 7.9, 34.04], [-9.5, 7.88, 33.71], [-7.37, 7.75, 33.49], [-12.03, 5.04, 32.84], [-9.86, 4.9, 32.49], [-0.87, 2.53, 32.26], [-12.13, 7.14, 32.0], [-9.84, 7.12, 31.61], [-7.51, 6.94, 31.43], [1.41, 4.18, 31.03], [-9.89, 9.05, 30.84], [-10.06, 3.95, 30.6], [-1.26, 1.48, 30.36], [-12.72, 6.08, 30.27], [-5.62, 7.29, 43.01], [-6.32, 2.28, 42.8], [-4.19, 2.09, 42.43], [-8.56, 4.3, 42.4], [-6.29, 4.23, 41.92], [-4.05, 4.04, 41.81], [-1.8, 3.77, 41.4], [-6.25, 6.29, 41.26], [-3.99, 5.96, 40.95], [-1.74, 6.0, 40.62], [-9.05, 3.38, 40.33], [-4.29, 3.2, 39.64], [-2.11, 3.04, 39.48], [-6.61, 5.48, 39.15], [-4.33, 5.26, 38.89], [-2.08, 5.2, 38.68], [-6.58, 7.44, 38.31], [-4.28, 7.25, 37.95], [-4.74, 2.28, 37.73], [-2.47, 2.03, 37.51], [-6.97, 4.49, 37.16], [-4.82, 4.35, 36.94], [-6.79, 6.6, 36.23], [-4.64, 6.46, 36.01], [-2.37, 6.46, 35.67], [-2.8, 1.3, 35.44], [-7.34, 3.7, 35.22], [-5.05, 3.51, 34.87], [-2.75, 3.29, 34.5], [-7.26, 5.69, 34.26], [-5.01, 5.44, 34.04], [-2.75, 5.44, 33.71], [-0.57, 5.29, 33.55], [-5.26, 2.64, 32.82], [-3.12, 2.48, 32.59], [-7.58, 5.0, 32.16], [-5.35, 4.66, 31.89], [-3.09, 4.69, 31.77], [-0.79, 4.43, 31.42], [-5.35, 6.56, 30.69], [-3.04, 6.61, 30.95], [-3.43, 1.44, 30.74], [-7.99, 3.88, 30.24], [-5.99, 3.62, 30.04]], "largest_force_eV_per_A": 0.077}, "notes_on_the_results": {"warnings": ["Alone, the slab of FeP₂ has states deep in its gap, as a face that isn't fully reconstructed does. Its bare levels, the dipole and the work may therefore be far from a real surface's, and so may the line-up where the crystals hardly bond.", "The Fermi level has reached r²SCAN's own conduction band, whose carriers hold it back, so the barriers are less sure. The edges are read just behind the relaxed atoms."]}, "run_times": ["structure search with the learned potential PET-MAD and D3 (232 atoms): 366 s on 16 vCPUs (AMD EPYC).", "r²SCAN+rVV10 potentials and edges of a bulk crystal in our DFT code (6 atoms): 7 s on 16 vCPUs (AMD EPYC).", "HSE06 band edges of a bulk crystal in our DFT code (6 atoms): 6 s on 16 vCPUs (AMD EPYC).", "r²SCAN+rVV10 relaxation of a slab in our DFT code, 7 runs (88 to 232 atoms): 137 to 1,977 s each on 16 vCPUs (AMD EPYC, Intel Xeon).", "r²SCAN+rVV10 single point of a slab in our DFT code, 7 runs (88 to 232 atoms): 52 to 558 s each on 16 vCPUs (AMD EPYC, Intel Xeon)."]}